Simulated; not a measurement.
{"material": "I4₁/amd TiO₂(112) on Fdd2 TiP₂S₆(100)", "family": "junctions of semiconductors and insulators", "design": {"substrate": "TiP2S6", "film": "TiO2 I4_1/amd", "fit": 1}, "method": "One abrupt interface between two stoichiometric slabs in vacuum, at 0 K, with the film strained to the substrate. Indices are on the axes of each space group's standard setting. Each crystal was relaxed beforehand in r²SCAN+rVV10 in VASP. The learned potential PET-MAD ranked its faces and endings, and with D3 chose the arrangement, and but for magnetic metals and some other magnets set the film's thinning and inner displacements and each slab's far face, which DFT holds as they are. r²SCAN+rVV10 in our DFT code (PAW, 480 eV, dipole correction) relaxed up to 6 Å on each side of the interface, and the same atoms of each slab alone, for up to three pairs of endings. The values are those of the pair with the highest work of separation less the cost of its two cuts, which is the potential's less what the bare slabs gain in DFT. Band edges are those of the unstrained bulk crystals in HSE06, plus any spin–orbit shift from r²SCAN in VASP, lined up by the atoms' potentials in each slab's middle, and followed to the interface along any field there.", "check_against_measurements": {"summary": "The valence offsets were compared with published measurements on 103 pairs, whatever face was measured, and the conduction offsets on 40, many of them derived from measured gaps. They were 0.91 and 0.93 eV off (root mean square). Half of the valence offsets were within 0.38 eV, but 19 missed by over 1 eV, and the worst by 3.9 eV. Sorted afterwards, those with a face that is said to be made neutral by a partly filled plane, or with a warning of a field, did no better than predicting no change, and those with a gap of over 6 eV were about 1.2 eV off. The work and the dipole are unchecked. About a fifth of the library was added after this comparison: most of its magnets, ordered alloys and semimetals, every crystal of over 24 atoms, and those with Pr, Nd or a noble gas.", "properties": {"valence offset": {"bar": "missed, with a mean error in a change of 0.92 eV, against a bar of 0.35 and 1.76 for predicting no change", "least_change_taken_as_resolved": "0.95 eV"}, "conduction offset": {"bar": "missed, with a mean error in a change of 0.70 eV, against a bar of 0.35 and 1.42 for predicting no change", "least_change_taken_as_resolved": "0.95 eV"}}}, "known_limit": "Our DFT code often warns that a k-mesh, which is shifted off Γ, lacks the crystal's symmetry. For 107 bulk crystals with that warning, the HSE06 gaps were within 0.1 eV of VASP's. Its effect on the slabs is untested.", "warnings": ["Nothing tests how far the two crystals would react in time, or whether this interface could be grown. Other faces, endings or oxygen contents can give very different values."], "caution": "Some of these results are doubtful; see the notes after them.", "substrate": {"formula": "TiP2S6", "space_group": "Fdd2", "lattice_lengths_A": [7.633, 11.07, 21.064], "face": "(100)", "cells_in_the_ending": 1, "outer_planes_before_relaxing": "S₂, P at 1.2 Å, TiS₄ at 2.0 Å, P₂ at 3.0 Å (the cut goes through a plane of TiS₆, and leaves it partly filled, with S₂)", "on_the_relaxed_bare_face": "each element's outermost atom lies at a depth of 0.0 Å for S, 1.1 Å for P and 2.2 Å for Ti", "hse06_gap_eV": 2.33, "r2scan_rvv10_gap_without_spin_orbit_coupling_eV": 1.57, "spin_orbit_coupling_included": false, "bare_ionisation_energy_eV": 7.03, "bare_electron_affinity_eV": 4.71}, "film": {"formula": "TiO2", "space_group": "I4_1/amd", "lattice_lengths_A": [3.785, 3.785, 9.516], "face": "(112)", "cells_in_the_ending": 1, "outer_planes_before_relaxing": "O₂, Ti₂ at 1.0 Å, O₂ at 1.9 Å, O₂ at 2.3 Å", "on_the_relaxed_bare_face": "each element's outermost atom lies at a depth of 0.0 Å for O and 1.0 Å for Ti", "note": "The lattice lengths are the unstrained crystal's, and the bare levels the strained film's.", "hse06_gap_eV": 3.59, "r2scan_rvv10_gap_without_spin_orbit_coupling_eV": 2.48, "spin_orbit_coupling_included": false, "bare_ionisation_energy_eV": 8.75, "bare_electron_affinity_eV": 5.16}, "fit": "4 cells of TiO₂(112) on 1 of TiP₂S₆(100), with [11-1] along [010], in 116.6 Å² and 282 atoms; the film is strained by +1.4% and −1.6% in the plane and +0.4% along its normal", "values": {"valence_offset_eV": -2.2, "conduction_offset_eV": -0.94, "work_of_separation_J_per_m2": 0.24, "shortest_distance_across_A": 1.61, "interface_dipole_eV": -0.49, "alignment": "staggered (type II), with the lower conduction edge in TiO₂ and the higher valence edge in TiP₂S₆"}, "standard_errors": {}, "definitions": {"valence_offset_eV": "The film's valence edge less the substrate's.", "conduction_offset_eV": "The film's conduction edge less the substrate's.", "work_of_separation_J_per_m2": "The energy to part the interface into two relaxed slabs, with the film still strained.", "shortest_distance_across_A": "The shortest distance between an atom of the substrate and one of the film.", "interface_dipole_eV": "How far joining raises the film's levels against the substrate's, from where a common vacuum level puts them."}, "search": ["the learned potential PET-MAD, with D3's dispersion, relaxed 32 placings, and has a work of separation of 0.25 J/m² for this one", "TiP₂S₆ ends, before relaxing and in one cell of its face, in S₂, P at 1.2 Å, TiS₄ at 2.0 Å, P₂ at 3.0 Å (the cut goes through a plane of TiS₆, and leaves it partly filled, with S₂)", "TiO₂ ends, before relaxing and in one cell of its face, in O₂, Ti₂ at 1.0 Å, O₂ at 1.9 Å, O₂ at 2.3 Å"], "other_endings": [], "bonding": "shortest distance across 1.61 Å (O–P, the film's atom first); contacts within 1.17 times their covalent radii and 0.7 Å of both atoms' shortest: O–P 0.9 per nm² at 1.61 Å, Ti–S 0.9 per nm² at 2.40 Å", "structure": {"cell_A": [[11.07, 0.0, 0.0], [-5.535, 10.532, 0.0], [0.0, 0.0, 53.76]], "symbols": "S S P S S Ti S S P P S S S Ti S S S P P S S S Ti S S S P P S S S Ti S S S P P S S S Ti S S S P P S S S Ti S S S P P S S S Ti S S S P P S S S Ti S S S P P S S S Ti S S S P P S S Ti S S P S S O O Ti Ti O O O O Ti Ti O O O O Ti Ti O O O O Ti Ti O O O O Ti Ti O O O O Ti Ti O O O O Ti Ti O O O O Ti Ti O O O O Ti Ti O O O O Ti Ti O O O O Ti Ti O O O O Ti Ti O O O O Ti Ti O O O O Ti Ti O O O O Ti Ti O O O O Ti Ti O O O O Ti Ti O O O O Ti Ti O O O O Ti Ti O O O O Ti Ti O O O O Ti Ti O O O O Ti Ti O O O O Ti Ti O O O O Ti Ti O O O O Ti Ti O O O O Ti Ti O O O O Ti Ti O O O O Ti Ti O O O O Ti Ti O O O O Ti Ti O O O O Ti Ti O O O O Ti Ti O O", "substrate_atoms": 90, "positions_from_the_learned_potential_A": [[7.41, 0.26, 7.03], [8.14, 3.62, 7.31], [7.43, 1.81, 8.13], [5.14, 5.65, 8.57], [5.78, 2.41, 9.18], [7.09, 4.41, 9.19], [-0.29, 1.65, 9.05], [5.67, 8.95, 8.92], [8.92, 1.78, 9.82], [5.96, 7.12, 9.68], [8.62, 3.55, 10.82], [2.42, 0.29, 10.62], [-3.23, 6.52, 10.14], [11.05, 0.0, 10.8], [2.9, 7.03, 11.02], [8.65, 0.18, 11.01], [2.54, 3.62, 10.93], [4.83, 7.13, 11.59], [2.09, 1.85, 11.83], [5.47, 8.81, 12.53], [0.33, 5.54, 12.58], [0.23, 1.64, 12.61], [2.75, 5.27, 12.71], [5.33, 1.66, 12.83], [5.2, 5.48, 12.69], [0.22, 8.88, 12.86], [3.46, 1.86, 13.57], [0.7, 7.12, 13.77], [3.02, 3.61, 14.48], [7.96, 0.27, 14.5], [2.56, 6.91, 14.53], [5.54, 0.01, 14.62], [-2.56, 6.91, 14.72], [3.11, 0.27, 14.75], [8.05, 3.61, 14.77], [-0.7, 7.12, 15.48], [7.61, 1.86, 15.68], [-0.25, 8.88, 16.39], [5.88, 5.54, 16.41], [5.75, 1.64, 16.43], [-2.77, 5.27, 16.53], [-0.21, 1.64, 16.63], [-0.34, 5.54, 16.66], [5.79, 8.88, 16.67], [9.0, 1.86, 17.38], [6.23, 7.12, 17.59], [8.56, 3.61, 18.3], [2.43, 0.27, 18.32], [-2.98, 6.91, 18.34], [0.0, 0.01, 18.44], [2.98, 6.91, 18.54], [8.64, 0.27, 18.57], [2.51, 3.61, 18.58], [4.84, 7.12, 19.29], [2.07, 1.86, 19.5], [5.28, 8.88, 20.21], [0.34, 5.54, 20.23], [0.21, 1.64, 20.25], [2.77, 5.27, 20.35], [5.32, 1.64, 20.45], [5.19, 5.54, 20.47], [0.25, 8.88, 20.49], [3.46, 1.86, 21.2], [0.7, 7.12, 21.42], [2.98, 3.61, 22.11], [8.0, 0.23, 22.16], [2.57, 6.92, 22.14], [5.56, 0.02, 22.27], [-2.53, 6.94, 22.37], [3.13, 0.29, 22.42], [8.33, 3.56, 22.36], [-0.69, 7.15, 23.17], [7.71, 1.88, 23.28], [-0.22, 8.92, 24.04], [5.91, 5.33, 23.82], [5.78, 1.79, 23.91], [8.26, 5.27, 24.15], [-0.31, 1.27, 24.92], [-0.38, 5.62, 24.43], [5.65, 8.61, 24.18], [8.85, 1.81, 25.2], [5.93, 6.84, 25.18], [8.43, 3.63, 25.97], [-3.23, 6.85, 25.88], [4.49, 9.66, 25.93], [2.84, 7.9, 25.92], [7.95, 0.28, 26.15], [4.03, 6.35, 26.51], [5.6, 9.26, 27.8], [3.47, 4.56, 26.1], [0.8, 3.79, 46.73], [3.57, 5.0, 46.72], [4.81, 3.96, 45.75], [2.05, 4.83, 45.75], [0.15, 5.15, 44.77], [2.92, 3.64, 44.77], [2.27, 1.07, 44.46], [5.04, 2.45, 44.46], [0.58, 1.19, 43.45], [3.35, 2.33, 43.45], [1.6, 2.44, 42.49], [4.37, 1.08, 42.49], [3.68, 3.71, 42.09], [0.9, 5.08, 42.09], [1.95, 3.74, 41.13], [4.72, 5.05, 41.13], [2.97, 5.06, 40.17], [5.75, 3.74, 40.16], [5.02, 1.09, 39.76], [2.25, 2.42, 39.77], [3.28, 1.11, 38.79], [0.51, 2.41, 38.79], [4.3, 2.43, 37.83], [1.54, 1.11, 37.81], [0.82, 3.73, 37.41], [3.58, 5.05, 37.42], [4.61, 3.74, 36.45], [1.84, 5.05, 36.45], [5.63, 5.06, 35.48], [2.87, 3.74, 35.47], [2.15, 1.09, 35.07], [4.91, 2.42, 35.08], [0.4, 1.11, 34.11], [3.17, 2.41, 34.11], [1.43, 2.48, 33.19], [4.2, 1.04, 33.17], [3.53, 3.74, 32.72], [0.75, 5.06, 32.75], [1.76, 3.76, 31.83], [4.55, 5.05, 31.74], [2.82, 4.98, 30.72], [5.64, 3.84, 30.7], [4.9, 1.13, 30.6], [2.13, 2.4, 30.59], [3.01, 1.32, 29.5], [0.24, 2.24, 29.48], [4.26, 2.33, 28.53], [1.53, 1.35, 28.46], [6.33, 3.79, 46.73], [-1.97, 5.0, 46.72], [-0.72, 3.96, 45.75], [7.58, 4.83, 45.75], [5.69, 5.15, 44.77], [8.45, 3.64, 44.77], [7.81, 1.07, 44.46], [-0.5, 2.45, 44.46], [6.12, 1.19, 43.45], [8.89, 2.33, 43.45], [7.14, 2.44, 42.49], [9.9, 1.08, 42.49], [-1.86, 3.71, 42.09], [6.44, 5.08, 42.09], [7.48, 3.74, 41.13], [-0.82, 5.05, 41.13], [-2.56, 5.06, 40.17], [0.21, 3.74, 40.16], [-0.51, 1.09, 39.76], [7.78, 2.42, 39.77], [8.81, 1.11, 38.79], [6.05, 2.41, 38.79], [-1.23, 2.43, 37.83], [7.08, 1.11, 37.81], [6.35, 3.73, 37.41], [-1.96, 5.05, 37.42], [-0.93, 3.74, 36.45], [7.38, 5.05, 36.45], [0.1, 5.06, 35.48], [8.41, 3.74, 35.47], [7.68, 1.09, 35.07], [-0.63, 2.42, 35.08], [5.94, 1.11, 34.11], [8.71, 2.41, 34.11], [6.96, 2.48, 33.16], [9.75, 1.07, 33.15], [9.05, 3.72, 32.75], [6.27, 5.1, 32.71], [7.3, 3.81, 31.79], [-0.99, 4.96, 31.81], [8.41, 5.04, 30.77], [0.09, 3.77, 30.73], [10.49, 1.05, 30.5], [7.71, 2.47, 30.55], [8.55, 1.31, 29.5], [5.77, 2.25, 29.53], [9.77, 2.35, 28.52], [6.97, 1.19, 28.6], [0.8, 9.06, 46.73], [3.57, 10.27, 46.72], [4.81, 9.23, 45.75], [2.05, 10.09, 45.75], [0.15, 10.41, 44.77], [2.92, 8.91, 44.77], [2.27, 6.34, 44.46], [5.04, 7.72, 44.46], [0.58, 6.46, 43.45], [3.35, 7.6, 43.45], [1.6, 7.71, 42.49], [4.37, 6.35, 42.49], [3.68, 8.97, 42.09], [0.9, 10.35, 42.09], [1.95, 9.01, 41.13], [4.72, 10.31, 41.13], [2.97, 10.33, 40.17], [5.75, 9.01, 40.16], [5.02, 6.36, 39.76], [2.25, 7.68, 39.77], [3.28, 6.37, 38.79], [0.51, 7.68, 38.79], [4.3, 7.7, 37.83], [1.54, 6.37, 37.81], [0.82, 8.99, 37.41], [3.58, 10.32, 37.42], [4.61, 9.01, 36.45], [1.84, 10.31, 36.45], [5.63, 10.33, 35.48], [2.87, 9.01, 35.47], [2.15, 6.36, 35.07], [4.91, 7.68, 35.08], [0.4, 6.37, 34.11], [3.17, 7.68, 34.11], [1.45, 7.68, 33.09], [4.2, 6.34, 33.14], [3.5, 8.98, 32.73], [0.76, 10.32, 32.72], [1.77, 9.05, 31.74], [4.54, 10.23, 31.77], [2.86, 10.3, 30.74], [5.6, 8.96, 30.82], [4.77, 6.49, 30.47], [2.19, 7.76, 30.32], [2.89, 6.33, 29.47], [0.23, 7.46, 29.47], [4.31, 6.58, 28.07], [1.35, 6.24, 28.56], [-4.74, 9.06, 46.73], [-1.97, 10.27, 46.72], [-0.72, 9.23, 45.75], [-3.49, 10.09, 45.75], [-5.38, 10.41, 44.77], [-2.62, 8.91, 44.77], [-3.26, 6.34, 44.46], [-0.5, 7.72, 44.46], [6.12, 6.46, 43.45], [-2.18, 7.6, 43.45], [-3.93, 7.71, 42.49], [-1.17, 6.35, 42.49], [-1.86, 8.97, 42.09], [-4.63, 10.35, 42.09], [-3.59, 9.01, 41.13], [-0.82, 10.31, 41.13], [-2.56, 10.33, 40.17], [0.21, 9.01, 40.16], [-0.51, 6.36, 39.76], [-3.29, 7.68, 39.77], [-2.26, 6.37, 38.79], [6.05, 7.68, 38.79], [-1.23, 7.7, 37.83], [7.08, 6.37, 37.81], [-4.72, 8.99, 37.41], [-1.96, 10.32, 37.42], [-0.93, 9.01, 36.45], [-3.69, 10.31, 36.45], [0.1, 10.33, 35.48], [-2.66, 9.01, 35.47], [7.68, 6.36, 35.07], [-0.63, 7.68, 35.08], [5.94, 6.37, 34.11], [-2.36, 7.68, 34.11], [6.98, 7.72, 33.14], [-1.33, 6.32, 33.17], [-2.01, 8.95, 32.7], [-4.75, 10.37, 32.72], [-3.79, 9.09, 31.77], [-0.99, 10.23, 31.78], [-2.67, 10.26, 30.69], [0.1, 9.02, 30.7], [-0.65, 6.39, 30.57], [-3.46, 7.72, 30.41], [-2.49, 6.51, 29.51], [5.89, 7.46, 29.4], [-1.29, 7.53, 28.48], [7.01, 6.24, 28.6]], "relaxed_positions_A": [[7.41, 0.26, 7.03], [8.14, 3.62, 7.31], [7.43, 1.81, 8.13], [5.14, 5.65, 8.57], [5.78, 2.41, 9.18], [7.09, 4.41, 9.19], [-0.29, 1.65, 9.05], [5.67, 8.95, 8.92], [8.92, 1.78, 9.82], [5.96, 7.12, 9.68], [8.62, 3.55, 10.82], [2.42, 0.29, 10.62], [-3.23, 6.52, 10.14], [11.05, 0.0, 10.8], [2.9, 7.03, 11.02], [8.65, 0.18, 11.01], [2.54, 3.62, 10.93], [4.83, 7.13, 11.59], [2.09, 1.85, 11.83], [5.47, 8.81, 12.53], [0.33, 5.54, 12.58], [0.23, 1.64, 12.61], [2.75, 5.27, 12.71], [5.33, 1.66, 12.83], [5.2, 5.48, 12.69], [0.22, 8.88, 12.86], [3.46, 1.86, 13.57], [0.7, 7.12, 13.77], [3.02, 3.61, 14.48], [7.96, 0.27, 14.5], [2.56, 6.91, 14.53], [5.54, 0.01, 14.62], [-2.56, 6.91, 14.72], [3.11, 0.27, 14.75], [8.05, 3.61, 14.77], [-0.7, 7.12, 15.48], [7.61, 1.86, 15.68], [-0.25, 8.88, 16.39], [5.88, 5.54, 16.41], [5.75, 1.64, 16.43], [-2.77, 5.27, 16.53], [-0.21, 1.64, 16.63], [-0.34, 5.54, 16.66], [5.79, 8.88, 16.67], [9.0, 1.86, 17.38], [6.23, 7.12, 17.59], [8.56, 3.61, 18.3], [2.43, 0.27, 18.32], [-2.98, 6.91, 18.34], [0.0, 0.01, 18.44], [2.98, 6.91, 18.54], [8.64, 0.27, 18.57], [2.51, 3.61, 18.58], [4.84, 7.12, 19.29], [2.07, 1.86, 19.5], [5.28, 8.88, 20.21], [0.34, 5.54, 20.23], [0.21, 1.64, 20.25], [2.77, 5.27, 20.35], [5.32, 1.64, 20.45], [5.19, 5.54, 20.47], [0.25, 8.88, 20.49], [3.46, 1.86, 21.2], [0.7, 7.12, 21.42], [3.01, 3.62, 22.11], [8.03, 0.19, 22.19], [2.56, 6.9, 22.16], [5.57, 0.03, 22.26], [-2.54, 6.91, 22.34], [3.14, 0.29, 22.43], [8.31, 3.53, 22.36], [-0.7, 7.16, 23.14], [7.73, 1.84, 23.31], [-0.26, 8.93, 24.03], [5.89, 5.25, 23.86], [5.8, 1.75, 23.96], [8.29, 5.25, 24.1], [-0.27, 1.2, 24.91], [-0.38, 5.63, 24.42], [5.65, 8.56, 24.17], [8.9, 1.8, 25.2], [5.94, 6.78, 25.18], [8.52, 3.64, 25.95], [-3.22, 6.8, 25.89], [4.51, 9.6, 25.91], [2.82, 7.91, 25.96], [8.01, 0.29, 26.22], [4.02, 6.34, 26.52], [5.71, 9.2, 27.76], [3.42, 4.56, 26.14], [0.81, 3.79, 46.74], [3.58, 5.0, 46.73], [4.83, 3.96, 45.76], [2.06, 4.82, 45.76], [0.16, 5.14, 44.78], [2.93, 3.64, 44.78], [2.28, 1.07, 44.47], [5.05, 2.45, 44.47], [0.59, 1.19, 43.46], [3.36, 2.33, 43.46], [1.61, 2.44, 42.5], [4.38, 1.08, 42.5], [3.69, 3.7, 42.1], [0.92, 5.08, 42.1], [1.96, 3.74, 41.14], [4.73, 5.04, 41.14], [2.98, 5.06, 40.18], [5.76, 3.74, 40.17], [5.03, 1.09, 39.76], [2.26, 2.41, 39.78], [3.29, 1.1, 38.8], [0.52, 2.41, 38.8], [4.32, 2.43, 37.84], [1.55, 1.1, 37.82], [0.83, 3.72, 37.42], [3.59, 5.05, 37.43], [4.62, 3.74, 36.46], [1.85, 5.04, 36.46], [5.65, 5.06, 35.49], [2.89, 3.74, 35.48], [2.16, 1.09, 35.08], [4.92, 2.41, 35.09], [0.42, 1.1, 34.12], [3.18, 2.41, 34.11], [1.43, 2.47, 33.2], [4.2, 1.04, 33.19], [3.52, 3.73, 32.73], [0.74, 5.04, 32.76], [1.75, 3.75, 31.83], [4.54, 5.06, 31.75], [2.81, 4.96, 30.72], [5.64, 3.85, 30.7], [4.88, 1.15, 30.61], [2.11, 2.37, 30.61], [2.97, 1.29, 29.49], [0.21, 2.26, 29.48], [4.2, 2.32, 28.55], [1.48, 1.35, 28.47], [6.35, 3.79, 46.74], [-1.96, 5.0, 46.73], [-0.71, 3.96, 45.76], [7.59, 4.82, 45.76], [5.7, 5.14, 44.78], [8.46, 3.64, 44.78], [7.82, 1.07, 44.47], [-0.49, 2.45, 44.47], [6.13, 1.19, 43.46], [8.9, 2.33, 43.46], [7.15, 2.44, 42.5], [9.91, 1.08, 42.5], [-1.85, 3.7, 42.1], [6.45, 5.08, 42.1], [7.49, 3.74, 41.14], [-0.81, 5.04, 41.14], [-2.55, 5.06, 40.18], [0.22, 3.74, 40.17], [-0.5, 1.09, 39.76], [7.79, 2.41, 39.78], [8.82, 1.1, 38.8], [6.06, 2.41, 38.8], [-1.22, 2.43, 37.84], [7.09, 1.1, 37.82], [6.36, 3.72, 37.42], [-1.95, 5.05, 37.43], [-0.91, 3.74, 36.46], [7.39, 5.04, 36.46], [0.11, 5.06, 35.49], [8.42, 3.74, 35.48], [7.69, 1.09, 35.08], [-0.62, 2.41, 35.09], [5.95, 1.1, 34.12], [8.72, 2.41, 34.11], [6.96, 2.46, 33.17], [9.75, 1.07, 33.16], [9.05, 3.72, 32.76], [6.26, 5.09, 32.73], [7.29, 3.79, 31.79], [-1.0, 4.97, 31.81], [8.4, 5.02, 30.77], [0.08, 3.79, 30.73], [10.47, 1.06, 30.51], [7.71, 2.44, 30.57], [8.52, 1.28, 29.49], [5.72, 2.26, 29.52], [9.73, 2.35, 28.54], [6.92, 1.18, 28.62], [0.81, 9.06, 46.74], [3.58, 10.26, 46.73], [4.83, 9.22, 45.76], [2.06, 10.09, 45.76], [0.16, 10.41, 44.78], [2.93, 8.9, 44.78], [2.28, 6.33, 44.47], [5.05, 7.71, 44.47], [0.59, 6.45, 43.46], [3.36, 7.59, 43.46], [1.61, 7.71, 42.5], [4.38, 6.35, 42.5], [3.69, 8.97, 42.1], [0.92, 10.34, 42.1], [1.96, 9.0, 41.14], [4.73, 10.31, 41.14], [2.98, 10.32, 40.18], [5.76, 9.0, 40.17], [5.03, 6.35, 39.76], [2.26, 7.68, 39.78], [3.29, 6.37, 38.8], [0.52, 7.68, 38.8], [4.32, 7.69, 37.84], [1.55, 6.37, 37.82], [0.83, 8.99, 37.42], [3.59, 10.31, 37.43], [4.62, 9.0, 36.46], [1.85, 10.31, 36.46], [5.65, 10.32, 35.49], [2.89, 9.0, 35.48], [2.16, 6.35, 35.08], [4.92, 7.68, 35.09], [0.42, 6.37, 34.12], [3.18, 7.68, 34.11], [1.45, 7.67, 33.1], [4.21, 6.34, 33.16], [3.49, 8.99, 32.75], [0.75, 10.31, 32.73], [1.75, 9.03, 31.74], [4.53, 10.23, 31.77], [2.86, 10.28, 30.73], [5.58, 8.96, 30.83], [4.76, 6.48, 30.49], [2.18, 7.74, 30.34], [2.87, 6.32, 29.47], [0.21, 7.47, 29.47], [4.29, 6.57, 28.09], [1.31, 6.22, 28.59], [-4.72, 9.06, 46.74], [-1.96, 10.26, 46.73], [-0.71, 9.22, 45.76], [-3.48, 10.09, 45.76], [-5.37, 10.41, 44.78], [-2.61, 8.9, 44.78], [-3.25, 6.33, 44.47], [-0.49, 7.71, 44.47], [6.13, 6.45, 43.46], [-2.17, 7.59, 43.46], [-3.92, 7.71, 42.5], [-1.16, 6.35, 42.5], [-1.85, 8.97, 42.1], [-4.62, 10.34, 42.1], [-3.58, 9.0, 41.14], [-0.81, 10.31, 41.14], [-2.55, 10.32, 40.18], [0.22, 9.0, 40.17], [-0.5, 6.35, 39.76], [-3.28, 7.68, 39.78], [-2.25, 6.37, 38.8], [6.06, 7.68, 38.8], [-1.22, 7.69, 37.84], [7.09, 6.37, 37.82], [-4.71, 8.99, 37.42], [-1.95, 10.31, 37.43], [-0.91, 9.0, 36.46], [-3.68, 10.31, 36.46], [0.11, 10.32, 35.49], [-2.65, 9.0, 35.48], [7.69, 6.35, 35.08], [-0.62, 7.68, 35.09], [5.95, 6.37, 34.12], [-2.35, 7.68, 34.11], [6.98, 7.71, 33.15], [-1.33, 6.32, 33.19], [-2.02, 8.95, 32.72], [-4.75, 10.36, 32.73], [-3.81, 9.07, 31.78], [-1.01, 10.24, 31.78], [-2.68, 10.24, 30.69], [0.09, 9.04, 30.7], [-0.66, 6.41, 30.59], [-3.47, 7.71, 30.41], [-2.51, 6.49, 29.51], [5.88, 7.45, 29.39], [-1.32, 7.51, 28.49], [6.99, 6.2, 28.62]], "largest_force_eV_per_A": 0.055}, "notes_on_the_results": {"warnings": ["TiP₂S₆'s bare levels, and so the dipole, are those of its partly filled plane, and may be far from a real surface's. So may the line-up, where the crystals hardly bond.", "The joined cell has rearranged, moving an atom of S in TiP₂S₆ by 2.8 Å, and another search could end elsewhere.", "The crystals have begun to react or mix, and the values include that. These atoms have lost at least half of their shortest bonds to their own crystal, and are bonded to the other: 1 S of TiP₂S₆ (from P to Ti).", "Alone, the slab of TiP₂S₆ has rearranged, moving an atom of Ti by 1.5 Å, much as in the joined cell. Its bare levels are that slab's, and the work is measured against it."]}, "run_times": ["structure search with the learned potential PET-MAD and D3 (282 atoms): 957 s on 16 vCPUs (AMD EPYC).", "r²SCAN+rVV10 potentials and edges of a bulk crystal in our DFT code, 2 runs (6 to 18 atoms): 7 to 48 s each on 16 vCPUs (Intel Xeon).", "HSE06 band edges of a bulk crystal in our DFT code, 2 runs (6 to 18 atoms): 8 to 22 s each on 16 vCPUs (AMD EPYC).", "r²SCAN+rVV10 relaxation of a slab in our DFT code, 3 runs (90 to 282 atoms): 59 to 2,141 s each on 16 vCPUs (AMD EPYC, Intel Xeon).", "r²SCAN+rVV10 single point of a slab in our DFT code, 3 runs (90 to 282 atoms): 26 to 263 s each on 16 vCPUs (AMD EPYC, Intel Xeon)."]}